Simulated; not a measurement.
{"reaction": "MoF5 + SiH4 → Mo(SiH3)F4 + HF", "what": "Silylation in the gas: the SiH3 of SiH4 takes the place of F on Mo, and that leaves with its H.", "about": "One reaction of two uncharged molecules in the gas. The first is a precursor for atomic layer or chemical vapour deposition, a fragment of one or the product of its earlier exchanges, and the other a co-reactant, etchant, by-product or radical that it may meet. Such reactions run where doses overlap, and are only analogues of those on a surface. The reaction was listed by rule, so the same pair may react faster in another way, and its molecules may never have been made. Each is taken as a monomer, though some, such as BH3 and many of Al's, dimerise. Formulas show which atoms are joined, and no multiple bonds.", "method": {"program": "PySCF 2.15.1, in Gaussian basis sets with density fitting. Elements beyond Kr have scalar-relativistic core potentials, and lighter ones no relativity.", "search": "The learned potential OrbMol-v2 searched each molecule's shapes, conformers and spins. It sought the path from random guesses with the bonds half made, and by drawing the free molecules together, and followed each saddle down on both sides. Isomers of one complex are taken to interconvert freely.", "structures": "The lowest few forms of each molecule and the lowest path's saddles were relaxed in ωB97X-D3(BJ), in def2-TZVP with def2-SVP on C and H. So were that path's intermediates, and the reactants' complex and the deepest one where the potential binds them by over 34 kJ/mol, in one whole spin. That functional also gave the harmonic vibrations (by finite differences), the dipoles, the Mayer bond orders and the Hirshfeld charges, whose free atoms are spherical, spin-restricted Hartree–Fock ones.", "energies": "Single points on those structures in def2-TZVPD, with no counterpoise correction. ωB97M-V is the main method, and each molecule has the spin that is lowest in it. Open shells are unrestricted, and so is a singlet saddle, pair's complex or molecule with a partly filled d shell, where ωB97X-D3(BJ) finds that lower. Those states were tested for stability only in that functional, from which the others start. The d⁰ molecules of Cr, Ru and Os were tested too, unless a doubt says otherwise, but are taken as open shells only where all four functionals prefer that by 8 kJ/mol or more, since exact exchange favours it. Other singlet molecules are restricted and untested. r²SCAN has no exact exchange, and usually puts barriers too low. Spin–orbit coupling is left out, but for the levels of free O, OH and halogen atoms, which are from separate first-order PBE0 runs in our DFT code.", "CCSD(T)": "On restricted Hartree–Fock orbitals with a frozen core, in def2-TZVPP, plus MP2's change on going to def2-QZVPP. It isn't extrapolated to a complete basis. Transition metals' outer s and p shells, and the d shells of Ga to Br and In to I, are correlated in these valence bases with no counterpoise correction, which overbinds their saddles and complexes (by up to 26 kJ/mol, or 39%, in a few tests in MP2).", "thermal_terms": "Ideal gases at 1 bar, of rigid rotors with unscaled harmonic vibrations, each in one conformer. The entropy of modes under about 100 cm⁻¹ is damped by Grimme's formula. All the methods share these terms.", "rates": "Transition-state theory from the free reactants over each saddle, with Eckart's tunnelling. That is in series with their meeting, as hard spheres 5 Å across, and with the products' parting, by detailed balance with such a meeting (or for a single product, with its falling apart at kT/h). They're forward rates, in the limit of high pressure, with any complex in a steady state. An error of 10 kJ/mol changes one eightfold at 300 °C. The shared entropies' error can be tenfold too, and isn't in the spread."}, "known_errors": ["Against measurements on small molecules, ωB97M-V missed three of our five marks. Its reaction enthalpies are off by 7 kJ/mol on average (8%) in 27 cases with no transition metal, which passed, and by 20 (24%) in 14 with one, which missed. Its 16 rates of abstraction are off threefold on average, which passed. Its 12 other rates are off twentyfold, and their changes between like cases by 106%, which missed. The worst are its only two of transition metals: Ti(NMe2)4 with NH3 is ten million times too slow, for no known reason, and Fe(CO)4 with H2, which changes spin, 20,000 times too fast. Its 20 activation energies are off by 7 kJ/mol (42%), which missed. In that order CCSD(T), which lacks that Ti case, is off by 6%, 16%, elevenfold, eightfold and 21%. Four more cases have no calculated rate. Nearly all the rates are of silanes and germanes, and none is of Mo, W, Ru, Rh or Ir, nor of an exchange between centres, a silylation, an addition to an oxo or a transfer of O.", "In 47 random cases with a rate, most of them small, a separate search from other random starts gave one over ten times higher in 1 (2%), by 300,000 times, and over ten times lower in 2.", "DFT refines only the potential's lowest saddle for a stage, unless that fails. "], "molecules": {"MoF5": {"spin": "doublet", "reacting_bonds": ["Mo–F 1.81 Å, order 0.96"], "charges_e": ["Mo +1.08"], "dipole_D": 0.73, "symmetry_number": 2}, "SiH4": {"spin": "singlet", "reacting_bonds": ["H–Si 1.48 Å, order 0.96"], "dipole_D": 0.0, "symmetry_number": 12}, "Mo(SiH3)F4": {"spin": "doublet", "reacting_bonds": ["Mo–Si 2.51 Å, order 1.00"], "charges_e": ["Mo +0.84"], "dipole_D": 1.79, "symmetry_number": 2}, "HF": {"spin": "singlet", "reacting_bonds": ["H–F 0.93 Å, order 0.97"], "dipole_D": 1.9, "symmetry_number": 1}}, "reaction_enthalpy_at_298_K_kJ_mol": {"ωB97M-V": 63.7, "PW6B95-D3(BJ)": 61.5, "PBE0-D3(BJ)": 57.8, "r²SCAN-D4": 80.8, "CCSD(T)": 55.5, "range": "25.3 kJ/mol, 40% of their mean size", "signs": "agree"}, "of_which_zero_point_kJ_mol": 1.5, "reaction_entropy_at_298_K_J_mol_K": 7.7, "ωB97M-V_reaction_free_energy_at_1_bar_kJ_mol": {"100 °C": 61.0, "200 °C": 60.1, "300 °C": 59.0, "400 °C": 57.7}, "paths": [{"whole_spin": "doublet", "tries": 192, "path": "The lowest found. A lower one may exist.", "stages": [{"saddle_between": "the reactants' complex and the products' complex, by descents in DFT", "imaginary_mode_cm-1": "1007i", "enthalpy_over_the_free_reactants_at_298_K_kJ_mol": {"ωB97M-V": 138.9, "PW6B95-D3(BJ)": 129.5, "PBE0-D3(BJ)": 121.2, "r²SCAN-D4": 119.0, "CCSD(T)": 134.3, "range": "19.9 kJ/mol, 15% of their mean size", "signs": "agree"}, "of_which_zero_point_kJ_mol": 0.7, "entropy_at_298_K_J_mol_K": -149.1, "parting": ["Mo–F 2.14 Å, order 0.45", "H–Si 1.79 Å, order 0.31"], "forming": ["Mo–Si 2.69 Å, order 0.70", "H–F 1.21 Å, order 0.38"], "other_bonds_between_the_two": ["Mo–H 1.94 Å, order 0.21"], "charge_on_the_first_reactants_atoms_e": -0.17, "spin_on_them": 1.03, "structure_Å": "Mo 0.00 0.00 0.00; F -1.55 0.46 -0.89; F 0.03 1.20 1.33; F -0.95 -1.48 0.61; F 1.78 -0.46 1.09; F 0.88 0.75 -1.45; Si 1.07 -2.09 -1.32; H 1.55 -1.15 0.13; H 2.25 -1.89 -2.18; H -0.19 -1.72 -2.02; H 0.97 -3.45 -0.74"}], "lowest_complexes_found": [{"what": "the products' complex", "enthalpy_over_the_free_reactants_at_298_K_kJ_mol": {"ωB97M-V": 39.1, "PW6B95-D3(BJ)": 40.1, "PBE0-D3(BJ)": 37.6, "r²SCAN-D4": 54.3, "range": "16.7 kJ/mol, 39% of their mean size", "signs": "agree"}, "entropy_at_298_K_J_mol_K": -112.2, "parting": ["Mo–F 2.77 Å, order 0.15", "H–Si 4.82 Å, order 0.00"], "forming": ["Mo–Si 2.51 Å, order 1.00", "H–F 0.94 Å, order 0.92"], "charge_on_the_first_reactants_atoms_e": -0.27, "spin_on_them": 0.99}]}], "rates": {"°C": [100, 200, 300, 400], "log10_rate_constant_cm3_per_molecule_and_s": {"ωB97M-V": [-33.3, -29.1, -26.3, -24.2], "PW6B95-D3(BJ)": [-32.0, -28.0, -25.4, -23.5], "PBE0-D3(BJ)": [-30.8, -27.1, -24.6, -22.9], "r²SCAN-D4": [-30.5, -26.9, -24.4, -22.7], "CCSD(T)": [-32.7, -28.6, -25.8, -23.9], "range": [2.8, 2.2, 1.9, 1.5]}, "ωB97M-V_log10_chance_per_collision": [-23.9, -19.8, -17.0, -15.0], "ωB97M-V_limited_at_300_°C_by": "a saddle", "ωB97M-V_tunnelling_factor_at_the_highest_saddle": [2.0, 1.5, 1.3, 1.2]}, "run_times": ["search over shapes, conformers and spins, with the learned potential OrbMol-v2, 4 runs (2 to 9 atoms): 12 to 21 s each on 4 vCPUs (AMD EPYC, Intel Xeon).", "ωB97X-D3(BJ) relaxations and vibrations, and single points in four functionals, in PySCF (6 atoms): 1,001 s on 16 vCPUs (AMD EPYC).", "ωB97X-D3(BJ) relaxations and vibrations, and single points in four functionals, in PySCF, 2 runs (2 to 5 atoms): 10 to 24 s each on 4 vCPUs (AMD EPYC).", "ωB97X-D3(BJ) relaxations and vibrations, and single points in four functionals, in PySCF (9 atoms): 997 s on 8 vCPUs (AMD EPYC).", "search for a reaction's path, with the learned potential OrbMol-v2, 2 runs (11 atoms): 214 to 374 s each on 16 vCPUs (AMD EPYC).", "ωB97X-D3(BJ) saddle search and vibrations, and single points in four functionals, in PySCF (11 atoms): 3,398 s on 8 vCPUs (Intel Xeon).", "ωB97X-D3(BJ) relaxation of a complex, its vibrations, and single points in four functionals, in PySCF (11 atoms): 974 s on 8 vCPUs (AMD EPYC).", "CCSD(T) in a triple-zeta basis, and MP2 in that and a quadruple-zeta one, in PySCF (11 atoms): 5,711 s on 32 vCPUs (AMD EPYC).", "CCSD(T) in a triple-zeta basis, and MP2 in that and a quadruple-zeta one, in PySCF, 2 runs (6 to 9 atoms): 2,412 to 4,152 s each on 16 vCPUs (AMD EPYC).", "CCSD(T) in a triple-zeta basis, and MP2 in that and a quadruple-zeta one, in PySCF, 2 runs (2 to 5 atoms): 4 to 38 s each on 4 vCPUs (AMD EPYC)."]}